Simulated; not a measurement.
{"what": "the Hf 4f XPS line, atom by atom", "series": ["the Hf 4f line in this stack, by the atom's bonds and depth, with typical atoms of the commonest and the most unlike bondings", "the Hf 4f line of Hf in each bonding at an interface, from that of the amorphous HfO₂ there, by the stack"], "stack": "amorphous HfO₂ on monolayer WSe₂", "model": "The clean cell has 210 atoms and is 13.2 × 11.4 Å in the plane. It repeats 6 Å of monolayer WSe₂ and 14 Å of amorphous HfO₂, with no vacuum. The periodic stack alternates unstrained monolayer WSe₂ with amorphous HfO₂, whose outermost O atoms are 12 Å apart, across van der Waals gaps. Two Se atoms have weak bonds, of 3.2 and 3.3 Å, to exposed Hf. The oxide's faces have 2.7 hydroxyl groups per nm². The oxide was melted and quenched alone, between flat walls, on the learned potential NEP89, and then annealed on the learned potential PET-MAD, while a restraint kept the film from polarising along the normal. This one was chosen from 8 that r²SCAN+rVV10 relaxed, by their energies, gaps, built-in fields and odd coordinations. r²SCAN+rVV10 aged it by keeping whichever of 126 local disturbances lowered it, and relaxed its atoms and its period. It is one model of many possible local structures.", "method": "XPS binding energies by ΔSCF in VASP 6.6.1, with plane waves to 420 eV and PAW potentials, in the screened hybrid HSE06, the meta-GGA r²SCAN and the GGA PBEsol, each self-consistent. A binding energy is the total energy with one core electron taken from one atom, less the ground state's, with the atoms held. The valence electrons relax about the hole. The hole is spherical and has no spin, and the other core electrons are frozen, so there are no multiplets, spin–orbit splittings, satellites or widths. The structures were relaxed beforehand in our DFT code's HSE06 with D3(BJ). The runs have the one k-point (¼, ¼, ¼). The electron leaves the cell, and the hole's periodic images are removed by this study's own solution of Komsa and Pasquarello's model, with the layers' calculated optical permittivities. That leaves a lone hole at its nearest interface, with the thick layer on each side going on for ever, and with any layer of under 8.5 Å between them as it is. No layer has free carriers. That model has 0.9 Å of vacuum on each side of the monolayer, which best fitted the calculated potential about holes in such stacks. The PAW files are H, Hf_sv_GW, O, Se_GW and W_sv_GW. VASP's warning from BRMIX comes once, as a charged cell's run starts from neutral atoms' densities, and is harmless there. Where mixing didn't settle, a run went on by direct minimisation, and any error from FEXCP is that first try's.", "known_errors": "Against measurements, this study's HSE06 values (r²SCAN's at metals) were off on average by 0.32 eV (28.4%) in 55 shifts of atoms at interfaces or defects (with the right sign in 50 of the 51 of 0.3 eV or more), 0.33 eV (12.1%) in 16 shifts between layers (with the right sign in 16 of the 16 of 0.3 eV or more) and 0.42 eV (42% of a typical shift of 1 eV) in 38 lines counted from another element's or from a metal's Fermi level. Our marks are 25% with nine right signs in ten for each of the first two groups, and 0.5 eV for the third. By those, the first misses. Without GeO₂'s values, whose miss led us to change Ge's PAW file, the first group was 0.29 eV (26.6%) off, and the first misses. 49 more measured values have no calculated one. A measured peak's assignment to a bonding is itself often inferred, and some were measured on another shell, as Ga's and Ge's 3d. As a test of the frozen core, HSE06's shifts between gas molecules were set against all-electron ΔSCF in PySCF: Hf 4f was, on average over 3 shifts, 0.29 eV (21%) too large. In r²SCAN, a cell of twice the area moved six shifts in three clean stacks by up to 0.04 eV (4% of a shift of 1 eV), and a 4 × 4 mesh of k-points by up to 0.01. A shift between two layers includes this model's interface dipole. Its error can only be judged from the band offsets, which have the functional's own error too.", "conventions": "A shift is positive where the binding energy is higher, and counts from a layer's mean line in the clean stack: Hf 4f from that of the amorphous HfO₂. A mean line is that of the layer's regular inner atoms, with their mean initial state and the mean screening of up to three of them. A shift's initial-state part is that of the core's Kohn–Sham level in the ground state, and its final-state part is the rest, which comes from how the hole is screened. Each binding energy is calculated as a difference from the same line in a gas. A shift uses no measured value. The valence edge of monolayer WSe₂ is the lone sheet's, at the layer's middle in the clean stack, in each functional's own bands, and a crystal's includes spin–orbit coupling. Its distance from this cell's last filled level is our DFT code's, with r²SCAN's for PBEsol. A measurement from the Fermi level is higher by that level's height over the edge. An IAO charge is an atom's charge in our DFT code's intrinsic atomic orbitals, in HSE06, without the hole. Atoms keep their numbers in the clean stack. A depth counts from the plane that divides two layers, which an interface's own atoms can lie on either side of. Interface 1 is monolayer WSe₂ under amorphous HfO₂. Interface 2 is monolayer WSe₂ over amorphous HfO₂.", "mean_lines": [{"line": "Hf 4f", "layer": "amorphous HfO₂", "inner_atoms": 29, "of_which_a_hole_counts_in_the_mean": 3, "shift_eV": "the zero", "Hf 4f binding energy from the valence edge of monolayer WSe₂, less that of gaseous HfF₄ from the vacuum, eV": {"HSE06": -9.31, "r²SCAN": -9.08, "PBEsol": -8.93}, "standard_deviation_of_their_initial_state_shifts_in_PBEsol_eV": 0.28, "slope_of_the_layer's_initial_state_shifts_along_z_in_PBEsol_eV_per_nm": -0.06, "part of the line that is screening by the other layers, in the continuum model, eV": 0.0}], "atoms_with_a_hole": [{"atom": "Hf94", "place": "1.6 Å into the amorphous HfO₂ from interface 1", "bonds_angstrom": {"O150": 1.964, "O136": 1.996, "O132": 2.073, "O128": 2.089, "O185": 2.182}, "iao_charge": 1.53, "Hf 4f shift, eV": {"HSE06": 0.1, "r²SCAN": 0.08, "PBEsol": 0.07}, "parts_of_PBEsol's_shift_eV": {"initial_state": 0.19, "final_state": -0.12}}, {"atom": "Hf63", "place": "2.2 Å into the amorphous HfO₂ from interface 1", "bonds_angstrom": {"O150": 1.992, "O143": 2.079, "O188": 2.136, "O194": 2.197, "O136": 2.207, "O101": 2.229, "O165": 2.26}, "iao_charge": 1.57, "Hf 4f shift, eV": {"HSE06": 0.06, "r²SCAN": 0.06, "PBEsol": 0.06}, "parts_of_PBEsol's_shift_eV": {"initial_state": 0.1, "final_state": -0.04}}, {"atom": "Hf51", "place": "2.6 Å into the amorphous HfO₂ from interface 1", "bonds_angstrom": {"O195": 1.921, "O106": 2.089, "O174": 2.178, "O189": 2.19, "O140": 2.286, "O122": 2.363, "O126": 2.383, "O139": 2.75}, "iao_charge": 1.57, "Hf 4f shift, eV": {"HSE06": -0.2, "r²SCAN": -0.19, "PBEsol": -0.19}, "parts_of_PBEsol's_shift_eV": {"initial_state": -0.2, "final_state": 0.01}}, {"atom": "Hf71", "place": "5.6 Å into the amorphous HfO₂ from interface 1", "bonds_angstrom": {"O103": 2.059, "O131": 2.093, "O109": 2.21, "O182": 2.217, "O173": 2.254, "O192": 2.274, "O193": 2.293, "O141": 2.309}, "iao_charge": 1.54, "Hf 4f shift, eV": {"HSE06": 0.44, "r²SCAN": 0.42, "PBEsol": 0.38}, "parts_of_PBEsol's_shift_eV": {"initial_state": 0.45, "final_state": -0.07}}, {"atom": "Hf84", "place": "6.6 Å into the amorphous HfO₂ from interface 1", "bonds_angstrom": {"O179": 2.071, "O127": 2.071, "O152": 2.103, "O173": 2.118, "O192": 2.179, "O121": 2.198, "O157": 2.359}, "iao_charge": 1.55, "Hf 4f shift, eV": {"HSE06": 0.23, "r²SCAN": 0.22, "PBEsol": 0.2}, "parts_of_PBEsol's_shift_eV": {"initial_state": 0.22, "final_state": -0.02}}, {"atom": "Hf49", "place": "6.0 Å into the amorphous HfO₂ from interface 2", "bonds_angstrom": {"O181": 2.026, "O167": 2.1, "O133": 2.112, "O202": 2.12, "O170": 2.131, "O111": 2.149}, "iao_charge": 1.6, "Hf 4f shift, eV": {"HSE06": -0.01, "r²SCAN": -0.01, "PBEsol": 0.01}, "parts_of_PBEsol's_shift_eV": {"initial_state": 0.0, "final_state": 0.01}}, {"atom": "Hf90", "place": "4.9 Å into the amorphous HfO₂ from interface 2", "bonds_angstrom": {"O130": 1.982, "O166": 2.008, "O196": 2.028, "O129": 2.052, "O172": 2.241, "O155": 2.321}, "iao_charge": 1.5, "Hf 4f shift, eV": {"HSE06": -0.34, "r²SCAN": -0.33, "PBEsol": -0.3}, "parts_of_PBEsol's_shift_eV": {"initial_state": -0.31, "final_state": 0.01}}, {"atom": "Hf78", "place": "1.6 Å into the amorphous HfO₂ from interface 2", "bonds_angstrom": {"O171": 1.998, "O115": 2.021, "O114": 2.062, "O154": 2.062, "O125": 2.081, "Se40": 3.145}, "iao_charge": 1.49, "Hf 4f shift, eV": {"HSE06": -0.19, "r²SCAN": -0.19, "PBEsol": -0.17}, "parts_of_PBEsol's_shift_eV": {"initial_state": -0.08, "final_state": -0.09}}], "agreement_of_the_functionals_on_those_shifts": {"margin": 0.1, "all methods": {"on_each_atom's_sign": {"agree": 5, "disagree": 0, "too_close_to_tell": 3}, "on_each_pair's_order": {"agree": 24, "disagree": 0, "too_close_to_tell": 4}}, "r²SCAN against HSE06": {"on_each_atom's_sign": {"agree": 5, "disagree": 0, "too_close_to_tell": 3}, "on_each_pair's_order": {"agree": 24, "disagree": 0, "too_close_to_tell": 4}, "mean_difference": -0.00375, "mean_absolute_difference_as_percent_of_the_mean_size": 4.5, "mean_absolute_difference_in_changes_between_atoms_as_percent_of_their_mean_size": 4.6}, "PBEsol against HSE06": {"on_each_atom's_sign": {"agree": 5, "disagree": 0, "too_close_to_tell": 3}, "on_each_pair's_order": {"agree": 24, "disagree": 0, "too_close_to_tell": 4}, "mean_difference": -0.00375, "mean_absolute_difference_as_percent_of_the_mean_size": 13.4, "mean_absolute_difference_in_changes_between_atoms_as_percent_of_their_mean_size": 13.0}}, "PBEsol's initial-state shifts of all the Hf atoms, with no hole": [{"layer": "amorphous HfO₂", "bonded_to": "five O", "atoms": 1, "mean_eV": 0.19}, {"layer": "amorphous HfO₂", "bonded_to": "six O", "atoms": 21, "mean_eV": -0.19, "range_eV": [-0.69, 0.42]}, {"layer": "amorphous HfO₂", "bonded_to": "seven O", "atoms": 24, "mean_eV": 0.07, "range_eV": [-0.43, 0.7]}, {"layer": "amorphous HfO₂", "bonded_to": "eight O", "atoms": 2, "mean_eV": 0.12, "range_eV": [-0.2, 0.45]}, {"layer": "amorphous HfO₂", "bonded_to": "six O and one Se", "atoms": 1, "mean_eV": -0.04}, {"layer": "amorphous HfO₂", "bonded_to": "five O and one Se", "atoms": 1, "mean_eV": -0.08}], "median minutes for one hole on 32 CPUs, with each functional starting from the last one's orbitals": {"PBEsol": 9.7, "r²SCAN": 6.7, "HSE06": 36.4}, "run_times": ["single points of the ground state in VASP, in PBEsol, then r²SCAN, then HSE06 (210 atoms): 3,666 s on 32 vCPUs (AMD EPYC).", "single points with a core hole in VASP, in PBEsol, then r²SCAN, then HSE06, 8 runs (210 atoms): 1,852 to 4,479 s each on 32 vCPUs (AMD EPYC, Intel Xeon)."]}